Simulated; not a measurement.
{"formula": "Fr2KPbF6", "space_group": "Fm-3m", "property": "a calculation that gave no result", "of": {"calculation": "a fit to the energies of spin orders", "settings": {"transition": "Néel"}}, "method": {"name": "a fit to the energies of spin orders, for the crystal as relaxed in r²SCAN", "program": "The DFT code for the ground state"}, "notes": ["The remaining notes are on the crystal's structure and ground state.", "Nearly all the compounds of Fr from which the hull is built are copies of like elements' compounds, so a missing competing phase is likelier than usual.", "r²SCAN can choose the wrong magnetic order, or give one to a crystal that really has none."], "caution": "The crystal's structure or ground state is in some doubt; see the notes after the results.", "structure": {"cell": {"a": 9.593}, "sites": [["Fr", "8c", 0.25, 0.25, 0.25], ["K", "4a", 0, 0, 0], ["Pb", "4b", 0.5, 0.5, 0.5], ["F", "24e", 0.2665, 0, 0]], "relaxed_in": "r²SCAN", "starting_structure": "a guess, made by putting other elements into another crystal's structure, with its cell estimated from like compounds, by learned potentials and a fit to DFT's volumes"}, "ground_state": {"method": "r²SCAN", "program": "dft", "energy_above_hull_meV_per_atom": 16, "magnetic_order": "antiferromagnetic", "kind_of_order_is_decided_in_this_method": false}, "notes_on_the_results": {"notes": ["The calculation in r²SCAN gave no ordering temperature. The couplings were to be fitted to the energies of collinear orders. 13 runs were made, in cells of up to 20 atoms, of which 8 are left out, for moments that changed their sizes or directions. The k-meshes have 49 to 125 points. That leaves too few to fix the couplings, so there are no values. Spins that turn over or change size with their order don't follow a Heisenberg model.", "The remaining notes are on the crystal's structure and ground state.", "The magnetic order is undecided, since the lowest states are too close to rank with confidence.", "The gap depends on the order: in r²SCAN and on the same k-points, another state, with a net moment of 1.0 μB per formula unit, has a gap that is 0.30 eV narrower.", "Where a spin is spread over several atoms, as here, the gap in r²SCAN was typically about half of HSE06's in our tests.", "By the formula's charges, its Pb has a partly filled s shell, so in the real crystal those ions may split into two valences, and have no moments. In our tests the lowest forms of BaBiO₃, SrBiO₃ and BiO₂ had two Bi sites and no moments."]}, "run_times": {"this_calculation": ["r²SCAN single point, 8 runs (spin-polarised): from 22 s (10 atoms, 5×5×5 k-mesh) to 57 s (20 atoms, 49 k-points) on 4 vCPUs (Intel Xeon), summing to 5.3 min.", "r²SCAN single point, 5 runs (20 atoms, spin-polarised): from 13 s (75 k-points) to 42 s (49 k-points) on 16 vCPUs (Intel Xeon), summing to 2.1 min.", "Together these used 55 vCPU-minutes."]}}